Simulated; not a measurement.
{"series": "Clusters of 6 atoms on bare InP(110)", "what_changes": "the metal", "about": "These values are gathered from the members' own records, and the series may have further members that aren't given here. A pair of members is compared in the methods that have both. The methods disagree on it if two put it in opposite orders, each by more than any stated margin, and it's otherwise too close to tell if one is within that margin. Signs are counted likewise. A percentage is null where the mean size is within the margin. Agreement between methods doesn't show that they're right.", "quantities": [{"quantity": "heaped less flat, for the whole cluster (positive if flat is lower), in eV", "methods_and_checks": ["Slab DFT in our DFT code, on the lowest flat and heaped clusters that a search with learned potentials and DFT found. Each semilocal method relaxed those, and any hybrid's or VASP's values are single points. A positive binding is a gain. One that breaks or much stretches a bond of the slab counts as reacted, and is used only where no other was found, or where most clusters react. A cluster is heaped if an atom sits on top of others, or stands over 1.2 Å above one and clearly further from the slab, so an upright one counts. Any other is called flat, and can be tilted, puckered or even three-dimensional. Either may be a saddle. This method missed our own marks against measurements. In r²SCAN+rVV10, dimers' binding on metals had a median error of 47% (0.09 eV; always guessing the measured median gives 34%), too strong in 6 of 14, with the right sign in 10 of 11 changes over 0.1 eV. Lone atoms' binding, nearly all on metals, had a median error of 26% (0.53 eV; always guessing the measured median gives 15%), too strong in 21 of 26, with the right sign in 48 of 62 changes over 0.1 eV. Whether the flat cluster of six is the lower gave the observed wetting in 50 of 59 pairs, and wrongly said 'wets' in 9 and 'does not wet' in 0, while guessing that metals alone are wetted gets 50. No nitride, silica or passivated face was among these. The search can miss a form's lowest cluster, and the slab, its mesh or a sheet's cell can be too small. A search of twice the effort from another seed, on 25 random pairs whose surface mostly stays intact, ended over 0.1 eV lower for 8 of 129 structures and as much higher for 1 (by at most 1.2 eV, or 11% of that one's binding against free atoms). It found 6 forms that the first hadn't, and missed 3. With a denser mesh (and a metal one layer thicker) or a wider sheet, the binding per atom of 12 clusters of four against free atoms moved by at most 0.09 eV (2%). Heaped less flat moved by at most 0.11 eV (10% of its mean size), but for one case whose new search missed the lowest heap, by 2.0 eV."], "members": [{"member": "Ag", "note": "Its own record lists doubts.", "r²SCAN+rVV10": 0.02, "PBEsol": 0.09, "rev-vdW-DF2": -0.13, "HSE06+D3(BJ)": 0.01}, {"member": "Al", "note": "Its flat form's atoms differ in height by 1.5 Å, so that form isn't a level layer. Its own record lists doubts.", "r²SCAN+rVV10": 0.36, "PBEsol": 0.19, "rev-vdW-DF2": 0.18, "HSE06+D3(BJ)": 0.25}, {"member": "Au", "note": "Its flat form's atoms differ in height by 1.0 Å, so that form isn't a level layer. A reacted structure lies 0.9 eV lower in r²SCAN+rVV10. Its own record lists doubts.", "r²SCAN+rVV10": 0.27, "PBEsol": 0.45, "rev-vdW-DF2": 0.16, "HSE06+D3(BJ)": 0.26}, {"member": "Bi", "note": "Its flat form's atoms differ in height by 0.8 Å, so that form isn't a level layer. Its own record lists doubts.", "r²SCAN+rVV10": -0.34, "PBEsol": -0.32, "rev-vdW-DF2": -0.29, "HSE06+D3(BJ)": -0.37}, {"member": "In", "note": "Its flat form's atoms differ in height by 1.7 Å, so that form isn't a level layer.", "r²SCAN+rVV10": 0.54, "PBEsol": 0.53, "rev-vdW-DF2": 0.55, "HSE06+D3(BJ)": 0.55}, {"member": "Mg", "note": "Its flat form's atoms differ in height by 1.9 Å, so that form isn't a level layer. Its own record lists doubts.", "r²SCAN+rVV10": 0.45, "PBEsol": 0.57, "rev-vdW-DF2": 0.53, "HSE06+D3(BJ)": 0.55}, {"member": "Mn", "note": "Its flat form's atoms differ in height by 2.0 Å, so that form isn't a level layer. A reacted structure lies 1.6 eV lower in r²SCAN+rVV10. Its own record lists doubts.", "r²SCAN+rVV10": 0.33, "HSE06+D3(BJ)": 0.34}, {"member": "Sb", "r²SCAN+rVV10": -0.53, "PBEsol": -0.48, "rev-vdW-DF2": -0.45, "HSE06+D3(BJ)": -0.57}, {"member": "Zn", "note": "Its flat form's atoms differ in height by 2.1 Å, so that form isn't a level layer. Its own record lists doubts.", "r²SCAN+rVV10": 0.04, "PBEsol": -0.02, "rev-vdW-DF2": 0.05, "HSE06+D3(BJ)": 0.03}], "agreement": {"margin": 0.05, "all methods": {"on_each_member's_sign": {"agree": 7, "disagree": 1, "too_close_to_tell": 1}, "on_each_pair's_order": {"agree": 32, "disagree": 2, "too_close_to_tell": 2}}, "HSE06+D3(BJ) against r²SCAN+rVV10": {"on_each_member's_sign": {"agree": 7, "disagree": 0, "too_close_to_tell": 2}, "on_each_pair's_order": {"agree": 32, "disagree": 0, "too_close_to_tell": 4}, "mean_difference": -0.01, "mean_absolute_difference_as_percent_of_the_mean_size": 11.5, "mean_absolute_difference_in_changes_between_members_as_percent_of_their_mean_size": 14.0}, "PBEsol against r²SCAN+rVV10": {"on_each_member's_sign": {"agree": 6, "disagree": 0, "too_close_to_tell": 2}, "on_each_pair's_order": {"agree": 25, "disagree": 1, "too_close_to_tell": 2}, "mean_difference": 0.025, "mean_absolute_difference_as_percent_of_the_mean_size": 26.7, "mean_absolute_difference_in_changes_between_members_as_percent_of_their_mean_size": 28.5}, "rev-vdW-DF2 against r²SCAN+rVV10": {"on_each_member's_sign": {"agree": 6, "disagree": 0, "too_close_to_tell": 2}, "on_each_pair's_order": {"agree": 25, "disagree": 0, "too_close_to_tell": 3}, "mean_difference": -0.0262, "mean_absolute_difference_as_percent_of_the_mean_size": 26.3, "mean_absolute_difference_in_changes_between_members_as_percent_of_their_mean_size": 27.2}}}, {"quantity": "binding per atom, against lone adatoms, in eV", "methods_and_checks": ["Slab DFT in our DFT code, on the lowest flat and heaped clusters that a search with learned potentials and DFT found. Each semilocal method relaxed those, and any hybrid's or VASP's values are single points. A positive binding is a gain. One that breaks or much stretches a bond of the slab counts as reacted, and is used only where no other was found, or where most clusters react. A cluster is heaped if an atom sits on top of others, or stands over 1.2 Å above one and clearly further from the slab, so an upright one counts. Any other is called flat, and can be tilted, puckered or even three-dimensional. Either may be a saddle. This method missed our own marks against measurements. In r²SCAN+rVV10, dimers' binding on metals had a median error of 47% (0.09 eV; always guessing the measured median gives 34%), too strong in 6 of 14, with the right sign in 10 of 11 changes over 0.1 eV. Lone atoms' binding, nearly all on metals, had a median error of 26% (0.53 eV; always guessing the measured median gives 15%), too strong in 21 of 26, with the right sign in 48 of 62 changes over 0.1 eV. Whether the flat cluster of six is the lower gave the observed wetting in 50 of 59 pairs, and wrongly said 'wets' in 9 and 'does not wet' in 0, while guessing that metals alone are wetted gets 50. No nitride, silica or passivated face was among these. The search can miss a form's lowest cluster, and the slab, its mesh or a sheet's cell can be too small. A search of twice the effort from another seed, on 25 random pairs whose surface mostly stays intact, ended over 0.1 eV lower for 8 of 129 structures and as much higher for 1 (by at most 1.2 eV, or 11% of that one's binding against free atoms). It found 6 forms that the first hadn't, and missed 3. With a denser mesh (and a metal one layer thicker) or a wider sheet, the binding per atom of 12 clusters of four against free atoms moved by at most 0.09 eV (2%). Heaped less flat moved by at most 0.11 eV (10% of its mean size), but for one case whose new search missed the lowest heap, by 2.0 eV."], "members": [{"member": "Ag", "note": "Its own record lists doubts.", "r²SCAN+rVV10": 0.5, "PBEsol": 0.49, "rev-vdW-DF2": 0.48, "HSE06+D3(BJ)": 0.53}, {"member": "Al", "note": "Its flat form's atoms differ in height by 1.5 Å, so that form isn't a level layer. Its own record lists doubts.", "r²SCAN+rVV10": 0.56, "PBEsol": 0.51, "rev-vdW-DF2": 0.44, "HSE06+D3(BJ)": 0.63}, {"member": "Au", "note": "Its flat form's atoms differ in height by 1.0 Å, so that form isn't a level layer. A reacted structure lies 0.9 eV lower in r²SCAN+rVV10. Its own record lists doubts.", "r²SCAN+rVV10": 0.64, "PBEsol": 0.68, "rev-vdW-DF2": 0.55, "HSE06+D3(BJ)": 0.65}, {"member": "Bi", "note": "Its flat form's atoms differ in height by 0.8 Å, so that form isn't a level layer. Its own record lists doubts.", "r²SCAN+rVV10": 0.75, "PBEsol": 0.78, "rev-vdW-DF2": 0.72, "HSE06+D3(BJ)": 0.83}, {"member": "Cu", "note": "In r²SCAN+rVV10 the lone adatom has sunk into the surface, while 3 of the 6 atoms of the cluster that the energies use lie over 1.5 Å higher. So its bindings against lone adatoms include the cost of bringing those up, and don't say how atoms bind when they meet on top of the surface. Its flat form's atoms differ in height by 3.9 Å, so that form isn't a level layer. A reacted structure lies 2.3 eV lower in r²SCAN+rVV10. Its own record lists doubts.", "r²SCAN+rVV10": 0.54, "PBEsol": 0.55, "HSE06+D3(BJ)": 0.53}, {"member": "In", "note": "Its flat form's atoms differ in height by 1.7 Å, so that form isn't a level layer.", "r²SCAN+rVV10": 0.4, "PBEsol": 0.41, "rev-vdW-DF2": 0.34, "HSE06+D3(BJ)": 0.43}, {"member": "Mg", "note": "Its flat form's atoms differ in height by 1.9 Å, so that form isn't a level layer. Its own record lists doubts.", "r²SCAN+rVV10": -0.01, "PBEsol": 0.0, "rev-vdW-DF2": -0.05, "HSE06+D3(BJ)": 0.04}, {"member": "Mn", "note": "Its flat form's atoms differ in height by 2.0 Å, so that form isn't a level layer. A reacted structure lies 1.6 eV lower in r²SCAN+rVV10. Its own record lists doubts.", "r²SCAN+rVV10": 0.22, "HSE06+D3(BJ)": 0.18}, {"member": "Sb", "r²SCAN+rVV10": 0.86, "PBEsol": 0.88, "rev-vdW-DF2": 0.81, "HSE06+D3(BJ)": 0.94}, {"member": "Zn", "note": "Its flat form's atoms differ in height by 2.1 Å, so that form isn't a level layer. Its own record lists doubts.", "r²SCAN+rVV10": 0.08, "PBEsol": 0.09, "rev-vdW-DF2": 0.0, "HSE06+D3(BJ)": 0.04}], "agreement": {"margin": 0.04, "all methods": {"on_each_member's_sign": {"agree": 8, "disagree": 0, "too_close_to_tell": 2}, "on_each_pair's_order": {"agree": 40, "disagree": 0, "too_close_to_tell": 5}}, "HSE06+D3(BJ) against r²SCAN+rVV10": {"on_each_member's_sign": {"agree": 8, "disagree": 0, "too_close_to_tell": 2}, "on_each_pair's_order": {"agree": 41, "disagree": 0, "too_close_to_tell": 4}, "mean_difference": 0.026, "mean_absolute_difference_as_percent_of_the_mean_size": 9.6, "mean_absolute_difference_in_changes_between_members_as_percent_of_their_mean_size": 16.1}, "PBEsol against r²SCAN+rVV10": {"on_each_member's_sign": {"agree": 8, "disagree": 0, "too_close_to_tell": 1}, "on_each_pair's_order": {"agree": 33, "disagree": 0, "too_close_to_tell": 3}, "mean_difference": 0.00778, "mean_absolute_difference_as_percent_of_the_mean_size": 4.4, "mean_absolute_difference_in_changes_between_members_as_percent_of_their_mean_size": 8.3}, "rev-vdW-DF2 against r²SCAN+rVV10": {"on_each_member's_sign": {"agree": 6, "disagree": 0, "too_close_to_tell": 2}, "on_each_pair's_order": {"agree": 27, "disagree": 0, "too_close_to_tell": 1}, "mean_difference": -0.0612, "mean_absolute_difference_as_percent_of_the_mean_size": 12.9, "mean_absolute_difference_in_changes_between_members_as_percent_of_their_mean_size": 11.1}}}, {"quantity": "energy per atom over the bulk metal, in eV", "methods_and_checks": ["Slab DFT in our DFT code, on the lowest flat and heaped clusters that a search with learned potentials and DFT found. Each semilocal method relaxed those, and any hybrid's or VASP's values are single points. A positive binding is a gain. One that breaks or much stretches a bond of the slab counts as reacted, and is used only where no other was found, or where most clusters react. A cluster is heaped if an atom sits on top of others, or stands over 1.2 Å above one and clearly further from the slab, so an upright one counts. Any other is called flat, and can be tilted, puckered or even three-dimensional. Either may be a saddle. This method missed our own marks against measurements. In r²SCAN+rVV10, dimers' binding on metals had a median error of 47% (0.09 eV; always guessing the measured median gives 34%), too strong in 6 of 14, with the right sign in 10 of 11 changes over 0.1 eV. Lone atoms' binding, nearly all on metals, had a median error of 26% (0.53 eV; always guessing the measured median gives 15%), too strong in 21 of 26, with the right sign in 48 of 62 changes over 0.1 eV. Whether the flat cluster of six is the lower gave the observed wetting in 50 of 59 pairs, and wrongly said 'wets' in 9 and 'does not wet' in 0, while guessing that metals alone are wetted gets 50. No nitride, silica or passivated face was among these. The search can miss a form's lowest cluster, and the slab, its mesh or a sheet's cell can be too small. A search of twice the effort from another seed, on 25 random pairs whose surface mostly stays intact, ended over 0.1 eV lower for 8 of 129 structures and as much higher for 1 (by at most 1.2 eV, or 11% of that one's binding against free atoms). It found 6 forms that the first hadn't, and missed 3. With a denser mesh (and a metal one layer thicker) or a wider sheet, the binding per atom of 12 clusters of four against free atoms moved by at most 0.09 eV (2%). Heaped less flat moved by at most 0.11 eV (10% of its mean size), but for one case whose new search missed the lowest heap, by 2.0 eV."], "members": [{"member": "Ag", "note": "Its own record lists doubts.", "r²SCAN+rVV10": 0.72, "PBEsol": 0.64, "rev-vdW-DF2": 0.59}, {"member": "Al", "note": "Its flat form's atoms differ in height by 1.5 Å, so that form isn't a level layer. Its own record lists doubts.", "r²SCAN+rVV10": 0.6, "PBEsol": 0.61, "rev-vdW-DF2": 0.46}, {"member": "Au", "note": "Its flat form's atoms differ in height by 1.0 Å, so that form isn't a level layer. A reacted structure lies 0.9 eV lower in r²SCAN+rVV10. Its own record lists doubts.", "r²SCAN+rVV10": 0.56, "PBEsol": 0.46, "rev-vdW-DF2": 0.46}, {"member": "Cu", "note": "Its flat form's atoms differ in height by 3.9 Å, so that form isn't a level layer. A reacted structure lies 2.3 eV lower in r²SCAN+rVV10. Its own record lists doubts.", "r²SCAN+rVV10": 0.84, "PBEsol": 0.72}, {"member": "Mg", "note": "Its flat form's atoms differ in height by 1.9 Å, so that form isn't a level layer. Its own record lists doubts.", "r²SCAN+rVV10": 0.01, "PBEsol": 0.04, "rev-vdW-DF2": -0.07}, {"member": "Zn", "note": "Its flat form's atoms differ in height by 2.1 Å, so that form isn't a level layer. Its own record lists doubts.", "r²SCAN+rVV10": 0.5, "PBEsol": 0.48, "rev-vdW-DF2": 0.35}], "agreement": {"margin": 0.04, "all methods": {"on_each_member's_sign": {"agree": 5, "disagree": 0, "too_close_to_tell": 1}, "on_each_pair's_order": {"agree": 12, "disagree": 0, "too_close_to_tell": 3}}, "PBEsol against r²SCAN+rVV10": {"on_each_member's_sign": {"agree": 5, "disagree": 0, "too_close_to_tell": 1}, "on_each_pair's_order": {"agree": 12, "disagree": 0, "too_close_to_tell": 3}, "mean_difference": -0.0467, "mean_absolute_difference_as_percent_of_the_mean_size": 11.1, "mean_absolute_difference_in_changes_between_members_as_percent_of_their_mean_size": 23.5}, "rev-vdW-DF2 against r²SCAN+rVV10": {"on_each_member's_sign": {"agree": 4, "disagree": 0, "too_close_to_tell": 1}, "on_each_pair's_order": {"agree": 9, "disagree": 0, "too_close_to_tell": 1}, "mean_difference": -0.12, "mean_absolute_difference_as_percent_of_the_mean_size": 25.1, "mean_absolute_difference_in_changes_between_members_as_percent_of_their_mean_size": 11.8}}}]}